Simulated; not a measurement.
{"property": "migration barrier, by several methods", "host": "KCl", "host_structure": "rock-salt", "defect": "vacancy of K", "charge": -1, "unpaired_electrons": 0, "definition": "One hop of an atom of K into the fully charged vacancy, over the shortest distance between two sites of that element (in r²SCAN's perfect crystal, 4.45 Å), counted from the lower of its two ends. It had one elastic band, and no other path or form was sought, so it needn't be the barrier to long-range diffusion. That charge needn't be the stable one.", "in_every_method": "The structures are r²SCAN's, in fixed supercells on the host's r²SCAN lattice, and the other methods' values are at those. A method shares the doubts of those that it builds on. There is no zero-point, thermal or spin–orbit term, and the two functionals have no added dispersion term. The supercells have no spin polarisation. A charged cell has a uniform background, and no correction, which would nearly cancel in a barrier.", "check_against_measurements": "The measured barriers were in cubic halides, LiH, MgO and SrTiO₃, and all but one were under 1 eV, so they say little of other oxides, nitrides or higher charges, whose errors may be several times as large.", "methods": [{"method": "r²SCAN", "program": "dft", "how": "Plane-wave PAW DFT at 520 eV, in 216 sites. The structures were relaxed with Γ alone, and the value is from single points with one mean-value k-point.", "known_error": "It missed 18 measured barriers of vacancies in simple salts and oxides by 0.10 eV on average (at worst 0.34 too low).", "barrier_eV": 0.67, "energies_of_the_band's_images_as_relaxed_eV": [0.0, 0.12, 0.5, 0.67, 0.6, 0.12, 0.0]}, {"method": "HSE06", "program": "dft", "how": "r²SCAN's value, plus the change from r²SCAN to HSE06 in self-consistent single points, in 64 sites at 520 eV with one mean-value k-point.", "known_error": "It missed 18 measured barriers of vacancies in simple salts and oxides by 0.12 eV on average (at worst 0.38 too low).", "barrier_eV": 0.65}, {"method": "RPA+ on r²SCAN's orbitals", "program": "dft", "how": "r²SCAN's value, plus the change from r²SCAN to exact exchange with random-phase correlation and a local short-range correction, evaluated once on r²SCAN's orbitals. That is for the whole cell of 64 sites at 500 eV, without the cores' correlation, at the one k-point (½, ½, 0).", "known_error": "It missed 18 measured barriers of vacancies in simple salts and oxides by 0.09 eV on average (at worst 0.33 too low). Another k-point moved its change by up to 0.24 eV in a test with a small gap, and by 0.03 or less in four others.", "barrier_eV": 0.71, "each_run_with_its_scf": ["13.3 minutes on 32 vCPUs, with 16 GiB", "12.0 minutes on 32 vCPUs, with 16 GiB"]}, {"method": "RPA+ on HSE06's orbitals", "program": "dft", "how": "HSE06's value, plus the change from HSE06 to exact exchange with random-phase correlation and a local short-range correction, evaluated once on HSE06's orbitals. That is for the whole cell of 64 sites at 500 eV, without the cores' correlation, at the one k-point (½, ½, 0).", "known_error": "It missed 18 measured barriers of vacancies in simple salts and oxides by 0.09 eV on average (at worst 0.34 too low). Other k-points moved its change by up to 0.05 eV in five hops in Si and Ge.", "barrier_eV": 0.71, "each_run_with_its_scf": ["17.6 minutes on 32 vCPUs, with 20 GiB", "14.8 minutes on 32 vCPUs, with 20 GiB"]}, {"method": "CCSD(T) embedded in RPA+", "program": "dft", "how": "The value in RPA+ on HSE06's orbitals, plus the change when coupled cluster with singles, doubles and perturbative triples replaces it for 64 electrons on and around 1 K and 7 Cl, in the same cell and at the same k-point. It keeps about 8 to 11 virtual natural orbitals for each occupied one, with an MP2 correction for more. The rest of the crystal stays in RPA+.", "known_error": "It missed 18 measured barriers of vacancies in simple salts and oxides by 0.09 eV on average (at worst 0.34 too low). A larger region or more virtual orbitals moved it by up to 0.03 eV in five simple closed-shell hops.", "barrier_eV": 0.7, "each_run_with_its_scf_and_rpa": ["59.1 minutes on 32 vCPUs, with 43 GiB", "51.5 minutes on 32 vCPUs, with 42 GiB"]}], "warnings_in_those_runs": {"correlation_precision": "With these settings, the correlated method runs partly below double precision."}, "structures": {"about": "r²SCAN's places in the smaller cell, in Å, of the atoms near the change, at the minimum and then at the saddle, where like atoms are paired by nearness. A star marks CCSD(T)'s region.", "unit_cell_ang": [[6.298, 0.0, 0.0], [0.0, 6.298, 0.0], [0.0, 0.0, 6.298]], "supercell_ang": [[12.597, 0.0, 0.0], [0.0, 12.597, 0.0], [0.0, 0.0, 12.597]], "atoms": ["K* 0.00 0.00 0.00 → -1.51 0.44 1.51", "Cl* 0.21 0.00 3.09 → 0.47 0.00 3.50", "Cl* -3.09 0.00 -0.21 → -3.50 0.00 -0.47", "Cl* 0.07 -3.16 -0.07 → -0.04 -3.22 0.04", "Cl* 0.07 3.16 -0.07 → -0.11 3.11 0.11", "Cl* 3.21 0.00 -0.08 → 3.17 0.00 -0.01", "Cl* 0.08 0.00 -3.21 → 0.01 0.00 -3.17", "Cl* -3.09 3.29 3.09 → -2.92 3.11 2.92"]}, "run_times": ["r²SCAN relaxation of the crystal, in the DFT code (8 atoms): 19 s on 16 vCPUs (AMD EPYC).", "r²SCAN relaxation, in the DFT code, 4 runs (63 to 215 atoms): 13 to 105 s each on 16 vCPUs (AMD EPYC).", "r²SCAN elastic band, in the DFT code, 2 runs (63 to 215 atoms): 48 to 216 s each on 32 vCPUs (AMD EPYC).", "r²SCAN single point, in the DFT code, 4 runs (63 to 215 atoms): 10 to 94 s each on 16 vCPUs (AMD EPYC).", "HSE06 single point, in the DFT code, 2 runs (63 atoms): 65 s each on 16 vCPUs (AMD EPYC).", "RPA+ single point on r²SCAN's orbitals, in the DFT code, 2 runs (63 atoms): 720 to 801 s each on 32 vCPUs (AMD EPYC).", "RPA+ single point on HSE06's orbitals, in the DFT code, 2 runs (63 atoms): 888 to 1,060 s each on 32 vCPUs (AMD EPYC).", "CCSD(T) within RPA+ single point on HSE06's orbitals, in the DFT code, 2 runs (63 atoms): 3,090 to 3,546 s each on 32 vCPUs (AMD EPYC)."]}